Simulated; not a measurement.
{"property": "how strain changes a point defect's energies", "host": "wurtzite GaN", "formula": "GaN", "defect": "O on a site of N paired with Sn on a site of Ga", "symbol": "O_N–Sn_Ga", "method": "Plane-wave PAW DFT, in a supercell of 156 sites with one k-point away from Γ, Gaussian smearing of 0.01 eV and no symmetry, at 0 K and without vibrations, dispersion or spin–orbit coupling. Each charge starts from its own lowest site, structure and spin, which a search of many sites, rebonded shapes and random moves had found in r²SCAN and HSE06, without strain and with an older build. HSE06 relaxed the atoms to 0.005 eV/Å without strain, and to 0.01 at each strain of the series. DD-r²SCAN and r²SCAN each moved the atoms again, without strain. Each method has its own lattice and elastic constants, and its cutoff's middle is 510 eV in HSE06, 570 eV in DD-r²SCAN and 570 eV in r²SCAN. DD-r²SCAN is a dielectric-dependent global hybrid on r²SCAN, whose 18.4% of exact exchange is the inverse of r²SCAN's optical permittivity. G₀W₀ gives only the slope of the host's gap, on r²SCAN's orbitals and lattice and among 6×6×2 k-points, and warned that its gap or screening isn't converged. Each relaxed cell was searched for lower electronic states. A strained one starts from the unstrained structure and magnetic order, so another form may come lower under strain. Dipoles come from the stress less the perfect supercell's, averaged over the defect's own symmetry. Charged formation energies have Kumagai and Oba's correction, with r²SCAN's static permittivity and its slope in the strain. Their dipoles take the band edge's own slope, in place of the program's estimated offset.", "known_error": "Against measurements, and as a share of their mean size, HSE06 missed the volumes of 12 dopants in Si, Ge, GaAs and diamond by 20% on average, the pressure shifts of 16 levels in Si, Ge, GaAs and InP by 19%, and the traceless dipoles of 6 defects in Si and diamond by 26%, with every clear sign right. Most of those levels' shifts are largely the band's own. No other host was checked, and so no oxide or nitride.", "definitions": "Strain and stress are positive in tension. The conventional cell's a lies along x and its b in the plane of x and y, and tensors are listed as xx, yy, zz, yz, xz and xy. The elastic dipole is minus the formation energy's slope in the strain, with the atoms' chemical potentials fixed. The relaxation volume is that energy's slope in the pressure, where 1 Å³ is 6.24 meV/GPa. It's the crystal's change of volume at a fixed number of sites. An atom's listed neighbours are only its nearest, and may leave out bonds that are over about a tenth longer. A charged defect's values depend on where its electrons go, and have the Fermi level tied to the valence band's top unless they name the conduction band. Where a strain splits either edge, dipoles and slopes take its mean, while the series takes the highest valence state and the lowest conduction one. Under biaxial strain the crystal is a film on the named plane with a free face, and under uniaxial stress a bar along the named direction with free sides, both by linear elasticity. Slopes are for the printed orientation under each equivalent plane or direction. The series takes at each sign the one that lowers the energy most, as if the defect could turn. Each charge is oriented and turned by itself, so the difference of two charges' printed slopes needn't be a level's. The values hold only for the printed form and its copies under the host's symmetry. Any form on an unlike site or along an unlike bond (basal instead of along c, or the reverse) wasn't strained, though it can lie close in energy and have slopes of the other sign.", "notes": ["At the charge +2: In the search this pair lay above its separated parts at every Fermi level, so it isn't bound, and would last only while they can't move."], "host_crystal": {"space_group": "P6_3mc", "a_b_c_Å": {"HSE06": [3.185, 3.185, 5.178], "DD-r²SCAN": [3.171, 3.171, 5.157], "r²SCAN": [3.184, 3.184, 5.184]}, "volume_per_atom_Å3": {"HSE06": 11.37, "DD-r²SCAN": 11.23, "r²SCAN": 11.38}, "bulk_modulus_GPa": {"HSE06": 199, "DD-r²SCAN": 209, "r²SCAN": 196}, "elastic_constants_in_HSE06_GPa": {"C11": 368, "C12": 134, "C13": 96, "C33": 402, "C44": 101, "C66": 117}, "band_gap_eV": {"HSE06": 3.22, "DD-r²SCAN": 3.81, "r²SCAN": 2.37}, "gap_under_pressure_meV_per_GPa": {"HSE06": 38.6, "DD-r²SCAN": 37.6, "r²SCAN": 35.7, "G₀W₀": 46.2}, "dipole_to_add_per_unit_charge_for_the_conduction_band_in_HSE06_eV": [5.9, 5.9, 11.2, 0.0, 0.0, 0.0]}, "states": [{"charge": 2, "net_spin_μB": 0, "structure_in_HSE06": {"point_group_within_0.1_Å": "m", "in_words": "One O has 3 Ga at 2.06 to 2.09 Å and 1 Sn at 2.06 Å, and lies on a site of N, which in the perfect crystal has 4 neighbours at a mean 1.95 Å. One Sn has 3 N at 2.01 to 2.02 Å and 1 O at 2.06 Å, and lies on a site of Ga, which in the perfect crystal has 4 neighbours at a mean 1.95 Å.", "nearest_atoms_Å": ["O 0.85 -0.49 -0.33", "Sn -0.85 0.49 0.33", "N -0.78 2.38 -0.34", "N -2.46 -0.51 -0.35", "N -0.79 0.45 2.35", "Ga 2.51 0.51 0.36", "Ga 0.81 -2.43 0.36", "Ga 0.82 -0.47 -2.42"]}, "Bader_charges_and_volumes_in_HSE06": "O -1.35 e and 12.9 Å³; Sn +2.13 e and 12.8 Å³; the perfect host's Ga +1.69 e and 9.1 Å³; the perfect host's N -1.69 e and 13.7 Å³", "elastic_dipole_eV": {"HSE06": [12.2, 12.4, 5.8, -0.1, 0.2, 0.3], "DD-r²SCAN": [12.6, 12.9, 5.9, -0.1, 0.1, 0.2], "r²SCAN": [13.1, 13.3, 6.3, -0.1, 0.1, 0.2]}, "relaxation_volume_Å3": {"HSE06": 8.2, "DD-r²SCAN": 8.0, "r²SCAN": 8.9}, "relaxation_volume_with_the_Fermi_level_at_the_conduction_band_Å3": {"HSE06": 20.5, "DD-r²SCAN": 20.1, "r²SCAN": 20.3}, "slopes_of_the_formation_energy": {"meV_per_%_of_biaxial_strain": {"(0 0 1)": {"HSE06": -218, "DD-r²SCAN": -227, "r²SCAN": -235}}, "meV_per_%_of_strain_under_uniaxial_stress": {"[1 0 0], [0 1 0]": {"HSE06": -72, "DD-r²SCAN": -75, "r²SCAN": -77}, "[1 1 0]": {"HSE06": -78, "DD-r²SCAN": -80, "r²SCAN": -83}}}}, {"charge": 0, "net_spin_μB": 0, "structure_in_HSE06": {"point_group_within_0.1_Å": "m", "in_words": "One O lies between the sites, with 3 Ga at 1.88 to 1.91 Å. One Sn has 3 N at 2.13 to 2.14 Å, and lies 0.15 Å from a site of Ga, which in the perfect crystal has 4 neighbours at a mean 1.95 Å. A site of N, which in the perfect crystal has 4 neighbours at a mean 1.95 Å, is empty, with 1 Sn at 1.81 Å and 3 Ga at 2.01 to 2.09 Å from its middle.", "nearest_atoms_Å": ["O 0.96 -0.56 -0.45", "Sn -1.22 0.70 0.54", "Ga 0.32 -0.19 -2.18", "Ga 1.95 0.75 0.52", "Ga 0.32 -2.06 0.52", "N -1.39 2.73 -0.11", "N -3.06 -0.16 -0.11", "N -1.41 0.81 2.67"]}, "Bader_charges_and_volumes_in_HSE06": "O -1.38 e and 11.4 Å³; Sn +1.21 e and 17.9 Å³", "elastic_dipole_eV": {"HSE06": [14.8, 11.4, 10.5, 1.4, -2.4, -3.0], "DD-r²SCAN": [15.4, 11.8, 10.8, 1.4, -2.5, -3.2], "r²SCAN": [14.9, 11.6, 10.8, 1.3, -2.2, -2.9]}, "relaxation_volume_Å3": {"HSE06": 9.8, "DD-r²SCAN": 9.7, "r²SCAN": 10.1}, "slopes_of_the_formation_energy": {"meV_per_%_of_biaxial_strain": {"(0 0 1)": {"HSE06": -211, "DD-r²SCAN": -219, "r²SCAN": -214}}, "meV_per_%_of_strain_under_uniaxial_stress": {"[1 0 0], [0 1 0]": {"HSE06": -94, "DD-r²SCAN": -98, "r²SCAN": -94}, "[1 1 0]": {"HSE06": -27, "DD-r²SCAN": -25, "r²SCAN": -28}}}}], "levels": [{"transition": "(+2/0)", "above_the_valence_band_eV": {"HSE06": 2.46, "DD-r²SCAN": 2.72, "r²SCAN": 1.89}, "growth_of_its_distance_from_the_valence_band_meV_per_GPa": {"HSE06": 5, "DD-r²SCAN": 5, "r²SCAN": 4}, "growth_of_its_distance_from_the_conduction_band_meV_per_GPa": {"HSE06": 33, "DD-r²SCAN": 32, "r²SCAN": 32}}], "agreement_of_the_methods": "Each of the defect's volumes and slopes has 3 methods. Of the 11 that aren't close to zero, they agree on every sign, and their range is a median 6% of the largest size. They agree on the order of the charges' volumes.", "series_in_HSE06": {"hydrostatic_pressure": {"volume_change_%": [-1.5, 0.0, 1.5], "pressure_GPa": [3.09, 0.0, -2.88], "band_gap_eV": [3.341, 3.225, 3.11], "charge_+2": {"change_in_formation_energy_meV": [154, 0, -149], "the_same_at_the_conduction_band_meV": [386, 0, -379], "mean_distance_from_O_to_its_3_nearest_Ga_Å": [2.056, 2.07, 2.085], "mean_distance_from_Sn_to_its_3_nearest_N_Å": [2.009, 2.017, 2.024]}, "charge_0": {"change_in_formation_energy_meV": [184, 0, -182], "mean_distance_from_O_to_its_3_nearest_Ga_Å": [1.89, 1.898, 1.905], "mean_distance_from_Sn_to_its_3_nearest_N_Å": [2.124, 2.135, 2.146]}, "(+2/0)_above_the_valence_band_eV": [2.474, 2.458, 2.442]}, "biaxial_strain_on_(0 0 1)": {"strain_%": [-2.0, -1.0, 0.0, 1.0, 2.0], "stress_GPa": [-9.77, -4.71, 0.0, 4.37, 8.4], "volume_change_per_unit_strain": 1.52, "band_gap_eV": [3.321, 3.282, 3.225, 3.094, 2.944], "rise_of_the_valence_top_beyond_its_mean_slope_meV": [15, 4, 0, 62, 137], "charge_+2": {"change_in_formation_energy_meV": [459, 224, 0, -96, -168], "the_same_at_the_conduction_band_meV": [651, 338, 0, -358, -730], "mean_distance_from_O_to_its_3_nearest_Ga_Å": [2.045, 2.058, 2.07, 2.083, 2.097], "mean_distance_from_Sn_to_its_3_nearest_N_Å": [2.002, 2.009, 2.017, 2.024, 2.032]}, "charge_0": {"change_in_formation_energy_meV": [390, 204, 0, -217, -442], "mean_distance_from_O_to_its_3_nearest_Ga_Å": [1.89, 1.893, 1.898, 1.902, 1.908], "mean_distance_from_Sn_to_its_3_nearest_N_Å": [2.114, 2.124, 2.135, 2.146, 2.156]}, "(+2/0)_above_the_valence_band_eV": [2.424, 2.448, 2.458, 2.398, 2.322]}, "uniaxial_stress_along_[1 0 0]_unless_another_is_named": {"strain_%": [-1.0, 0.0, 1.0], "stress_GPa": [-3.15, 0.0, 3.02], "volume_change_per_unit_strain": 0.52, "band_gap_eV": [3.206, 3.225, 3.166], "rise_of_the_valence_top_beyond_its_mean_slope_meV": [39, 0, 36], "charge_+2": {"direction": ["[1 0 0]", null, "[1 1 0]"], "change_in_formation_energy_meV": [149, 0, -9], "the_same_at_the_conduction_band_meV": [111, 0, -127], "mean_distance_from_O_to_its_3_nearest_Ga_Å": [2.067, 2.07, 2.077], "mean_distance_from_Sn_to_its_3_nearest_N_Å": [2.015, 2.017, 2.02]}, "charge_0": {"direction": ["[1 1 0]", null, "[1 0 0]"], "change_in_formation_energy_meV": [25, 0, -98], "mean_distance_from_O_to_its_3_nearest_Ga_Å": [1.892, 1.898, 1.897], "mean_distance_from_Sn_to_its_3_nearest_N_Å": [2.131, 2.135, 2.138]}, "(+2/0)_above_the_valence_band_eV": [2.397, 2.458, 2.414]}}, "run_times": ["HSE06 relaxation and search for lower states of the perfect supercell, in the DFT code (156 atoms): 30 s on one H200.", "HSE06 relaxation and search for lower states, in the DFT code, 2 runs (156 atoms): 29 to 30 s each on one H100.", "HSE06 relaxations and searches for lower states under strain of the perfect supercell, in the DFT code, 3 runs (156 atoms): 46 to 88 s each on one H200.", "HSE06 relaxations and searches for lower states under strain of the perfect supercell, in the DFT code (156 atoms): 52 s on one H100.", "HSE06 relaxations and searches for lower states under strain, in the DFT code, 2 runs (156 atoms): 181 to 191 s each on one H100.", "DD-r²SCAN relaxation and search for lower states of the perfect supercell, in the DFT code (156 atoms): 40 s on one H200.", "DD-r²SCAN relaxation and search for lower states, in the DFT code, 2 runs (156 atoms): 37 to 42 s each on one H100.", "r²SCAN relaxation and search for lower states of the perfect supercell, in the DFT code (156 atoms): 181 s on 8 vCPUs (AMD EPYC).", "r²SCAN relaxation and search for lower states, in the DFT code, 2 runs (156 atoms): 167 to 174 s each on 8 vCPUs (AMD EPYC 9755)."]}